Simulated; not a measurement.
{"material": "P6₃/mmc MnTe(0001) on I4/mmm Ba₂ZrS₄(110)", "family": "junctions of semiconductors and insulators", "design": {"substrate": "Ba2ZrS4", "film": "MnTe", "fit": 1}, "method": "One abrupt interface between two stoichiometric slabs in vacuum, at 0 K, with the film strained to the substrate. Indices are on the axes of each space group's standard setting. Each crystal was relaxed beforehand in r²SCAN+rVV10 in VASP. The learned potential PET-MAD ranked its faces and endings, and with D3 chose the arrangement, and but for magnetic metals and some other magnets set the film's thinning and inner displacements and each slab's far face, which DFT holds as they are. r²SCAN+rVV10 in our DFT code (PAW, 480 eV, dipole correction) relaxed up to 6 Å on each side of the interface, and the same atoms of each slab alone, for up to three pairs of endings. The values are those of the pair with the highest work of separation less the cost of its two cuts, which is the potential's less what the bare slabs gain in DFT. Band edges are those of the unstrained bulk crystals in HSE06, plus any spin–orbit shift from r²SCAN in VASP, lined up by the atoms' potentials in each slab's middle, and followed to the interface along any field there.", "check_against_measurements": {"summary": "The valence offsets were compared with published measurements on 103 pairs, whatever face was measured, and the conduction offsets on 40, many of them derived from measured gaps. They were 0.91 and 0.93 eV off (root mean square). Half of the valence offsets were within 0.38 eV, but 19 missed by over 1 eV, and the worst by 3.9 eV. Sorted afterwards, those with a face that is said to be made neutral by a partly filled plane, or with a warning of a field, did no better than predicting no change, and those with a gap of over 6 eV were about 1.2 eV off. The work and the dipole are unchecked. About a fifth of the library was added after this comparison: most of its magnets, ordered alloys and semimetals, every crystal of over 24 atoms, and those with Pr, Nd or a noble gas.", "properties": {"valence offset": {"bar": "missed, with a mean error in a change of 0.92 eV, against a bar of 0.35 and 1.76 for predicting no change", "least_change_taken_as_resolved": "0.95 eV"}, "conduction offset": {"bar": "missed, with a mean error in a change of 0.70 eV, against a bar of 0.35 and 1.42 for predicting no change", "least_change_taken_as_resolved": "0.95 eV"}}}, "known_limit": "Our DFT code often warns that a k-mesh, which is shifted off Γ, lacks the crystal's symmetry. For 107 bulk crystals with that warning, the HSE06 gaps were within 0.1 eV of VASP's. Its effect on the slabs is untested.", "warnings": ["HSE06 can miss a magnet's gap by over 1 eV. It makes those of iron(III)'s and chromium(III)'s oxides too wide, and those of manganese(II)'s compounds too narrow.", "Nothing tests how far the two crystals would react in time, or whether this interface could be grown. Other faces, endings or oxygen contents can give very different values."], "caution": "Some of these results are doubtful; see the notes after them.", "substrate": {"formula": "Ba2ZrS4", "space_group": "I4/mmm", "lattice_lengths_A": [4.958, 4.958, 15.764], "face": "(110)", "cells_in_the_ending": 1, "outer_planes_before_relaxing": "S, Ba₂ZrS₂ at 1.8 Å (the cut goes through a plane of S₂, and leaves it partly filled, with S)", "on_the_relaxed_bare_face": "each element's outermost atom lies at a depth of 0.0 Å for S, 1.4 Å for Zr and 1.7 Å for Ba", "hse06_gap_eV": 1.36, "r2scan_rvv10_gap_without_spin_orbit_coupling_eV": 0.9, "spin_orbit_coupling_included": true, "bare_ionisation_energy_eV": 6.16, "bare_electron_affinity_eV": 4.8}, "film": {"formula": "MnTe", "space_group": "P6_3/mmc", "lattice_lengths_A": [4.113, 4.113, 6.571], "face": "(0001)", "cells_in_the_ending": 2, "outer_planes_before_relaxing": "Te, Mn₂ at 1.6 Å", "on_the_relaxed_bare_face": "each element's outermost atom lies at a depth of 0.0 Å for Te and 1.4 Å for Mn", "space_group_note": "The group is that without the spins. The cell was relaxed in a magnetic order of lower symmetry.", "note": "The lattice lengths are the unstrained crystal's, and the bare levels the strained film's.", "hse06_gap_eV": 1.07, "r2scan_rvv10_gap_without_spin_orbit_coupling_eV": 0.75, "spin_orbit_coupling_included": true, "bare_ionisation_energy_eV": 5.38, "bare_electron_affinity_eV": 4.32}, "fit": "8 cells of MnTe(0001) on 2 of Ba₂ZrS₄(110), with [01-10] along [1-10], in 110.5 Å² and 210 atoms; the film is strained by −1.6% and −4.2% in the plane and +2.2% along its normal", "values": {"valence_offset_eV": 1.7, "conduction_offset_eV": 1.4, "work_of_separation_J_per_m2": 0.97, "shortest_distance_across_A": 2.49, "interface_dipole_eV": 0.92, "alignment": "a broken gap (type III), with the lower conduction edge in Ba₂ZrS₄ and the higher valence edge in MnTe"}, "standard_errors": {"valence_offset_eV": 0.2, "conduction_offset_eV": 0.2, "interface_dipole_eV": 0.2}, "definitions": {"valence_offset_eV": "The film's valence edge less the substrate's.", "conduction_offset_eV": "The film's conduction edge less the substrate's.", "work_of_separation_J_per_m2": "The energy to part the interface into two relaxed slabs, with the film still strained.", "shortest_distance_across_A": "The shortest distance between an atom of the substrate and one of the film.", "interface_dipole_eV": "How far joining raises the film's levels against the substrate's, from where a common vacuum level puts them.", "standard_errors": "Rough allowances for tied endings, a field in a slab, charge in r²SCAN's bands or a semimetal's gap on the k-mesh. They aren't statistical, and leave out the method's own error."}, "search": ["the learned potential PET-MAD, with D3's dispersion, relaxed 32 placings, and has a work of separation of 1.05 J/m² for this one", "Ba₂ZrS₄ ends, before relaxing and in one cell of its face, in S, Ba₂ZrS₂ at 1.8 Å (the cut goes through a plane of S₂, and leaves it partly filled, with S)", "MnTe(0001) is made neutral by a partly filled outer plane, and ends, before relaxing and in 2 cells of its face, in Te, Mn₂ at 1.6 Å", "the potential has no spin, and was given Mg in place of Mn"], "other_endings": [], "bonding": "shortest distance across 2.49 Å (Mn–S, the film's atom first); contacts within 1.17 times their covalent radii and 0.7 Å of both atoms' shortest: Mn–S 9.0 per nm² at 2.49–2.80 Å, Te–Zr 1.8 per nm² at 2.81–2.98 Å, Te–Ba 5.4 per nm² at 3.29–3.49 Å", "magnetism": ["bulk MnTe is antiferromagnetic, with 4.3 µB on Mn, which came lowest from 6 collinear starts in VASP's r²SCAN before it was relaxed, by 33 meV for each magnetic atom; longer and non-collinear orders weren't tried, and the real crystal's may differ", "in our DFT code's spheres, which differ from VASP's, its magnetic atoms nearest the interface have 4.2 to 4.3 µB on Mn, against 4.3 to 4.4 µB on Mn at the bare face; inside the slab they have 4.3 µB on Mn", "MnTe's cells are counted as magnetic ones, and its slab's moments needn't cancel", "MnTe's spin–orbit shifts are for one arbitrary direction of its spins", "with spins started as in the bulk, the joined cell has 39.3 µB, and its parts 39.9"], "moments_of_the_structures_atoms_bohr_magnetons": [-0.0, -0.0, -0.0, -0.0, -0.0, -0.0, -0.0, -0.0, -0.0, -0.0, -0.0, 0.0, 0.0, -0.0, -0.0, 0.0, -0.0, -0.01, 0.0, 0.0, -0.0, -0.0, 0.0, -0.0, -0.02, 0.0, 0.0, 0.0, 0.0, 0.0, -0.0, -0.03, 0.0, 0.0, 0.0, 0.0, 0.0, 0.0, -0.03, 0.0, 0.0, 0.0, 0.01, 0.01, 0.01, 0.07, 0.01, 0.06, 0.06, -0.0, -0.0, -0.0, -0.0, -0.0, -0.0, -0.0, -0.0, -0.0, -0.0, -0.0, 0.0, 0.0, -0.0, -0.0, -0.0, 0.0, -0.0, 0.0, 0.0, 0.0, 0.0, -0.0, 0.0, -0.0, 0.0, 0.0, 0.0, 0.0, -0.0, 0.0, -0.0, 0.0, 0.0, 0.0, 0.0, -0.0, 0.0, 0.0, 0.0, 0.0, 0.0, 0.0, 0.01, 0.01, 0.07, 0.0, 0.05, 0.06, -0.02, 4.33, 4.4, -0.02, 0.04, -4.29, -4.36, 0.0, -0.01, 4.3, 4.3, 0.01, 0.01, -4.29, -4.29, -0.01, -0.01, 4.3, 4.29, 0.01, 0.01, -4.27, -4.27, 0.0, 0.01, 4.29, 4.2, 0.03, -0.02, 4.33, 4.4, -0.02, 0.04, -4.29, -4.36, 0.0, -0.01, 4.3, 4.3, 0.01, 0.01, -4.29, -4.29, -0.01, -0.01, 4.3, 4.3, 0.01, 0.01, -4.28, -4.28, 0.0, 0.01, 4.28, 4.33, 0.02, -0.02, 4.33, 4.4, -0.02, 0.04, -4.29, -4.36, 0.0, -0.01, 4.3, 4.3, 0.01, 0.01, -4.29, -4.29, -0.01, -0.01, 4.3, 4.3, 0.01, 0.01, -4.3, -4.29, -0.0, -0.0, 4.21, 4.22, 0.04, -0.02, 4.33, 4.4, -0.02, 0.04, -4.29, -4.36, 0.0, -0.01, 4.3, 4.3, 0.01, 0.01, -4.29, -4.29, -0.01, -0.01, 4.3, 4.3, 0.01, 0.01, -4.3, -4.29, -0.0, 0.0, 4.28, 4.34, 0.03], "structure": {"cell_A": [[7.012, 0.0, 0.0], [0.0, 15.764, 0.0], [0.0, 0.0, 64.0]], "symbols": "S Ba Ba Zr S S S S Ba Ba Zr S S S S Ba Ba Zr S S S S Ba Ba Zr S S S S Ba Ba Zr S S S S Ba Ba Zr S S S S Ba Ba Zr S S S S Ba Ba Zr S S S S Ba Ba Zr S S S S Ba Ba Zr S S S S Ba Ba Zr S S S S Ba Ba Zr S S S S Ba Ba Zr S S S S Ba Ba Zr S S S Te Mn Mn Te Te Mn Mn Te Te Mn Mn Te Te Mn Mn Te Te Mn Mn Te Te Mn Mn Te Te Mn Mn Te Te Mn Mn Te Te Mn Mn Te Te Mn Mn Te Te Mn Mn Te Te Mn Mn Te Te Mn Mn Te Te Mn Mn Te Te Mn Mn Te Te Mn Mn Te Te Mn Mn Te Te Mn Mn Te Te Mn Mn Te Te Mn Mn Te Te Mn Mn Te Te Mn Mn Te Te Mn Mn Te Te Mn Mn Te Te Mn Mn Te Te Mn Mn Te Te Mn Mn Te Te Mn Mn Te", "substrate_atoms": 98, "positions_from_the_learned_potential_A": [[4.85, 0.0, 7.75], [0.1, 5.55, 9.51], [3.61, 2.32, 9.51], [6.75, 15.76, 9.19], [0.23, 2.47, 9.3], [3.74, 5.41, 9.29], [1.92, 15.76, 10.82], [5.44, 15.75, 11.19], [3.58, 5.66, 12.81], [0.07, 2.21, 12.8], [3.46, 15.76, 12.73], [3.53, 2.59, 12.78], [0.02, 5.28, 12.79], [5.26, 0.0, 14.51], [1.75, 0.0, 14.51], [0.0, 5.65, 16.26], [3.51, 2.24, 16.26], [0.0, 0.0, 16.26], [0.0, 2.58, 16.26], [3.51, 5.3, 16.26], [1.75, 0.0, 18.02], [5.26, 0.0, 18.02], [3.51, 5.65, 19.77], [7.01, 2.24, 19.77], [3.51, 0.0, 19.77], [3.51, 2.58, 19.77], [7.01, 5.3, 19.77], [5.26, 0.0, 21.52], [1.75, 0.0, 21.52], [0.0, 5.65, 23.28], [3.51, 2.24, 23.28], [0.0, 0.0, 23.28], [0.0, 2.58, 23.28], [3.51, 5.3, 23.28], [1.75, 0.0, 25.03], [5.26, 0.0, 25.03], [3.48, 5.67, 26.51], [0.04, 2.19, 26.58], [3.55, 15.69, 26.83], [3.57, 2.54, 26.78], [0.04, 5.3, 26.71], [5.46, 15.49, 28.63], [1.79, 15.69, 28.68], [0.02, 5.67, 30.06], [3.87, 2.23, 29.87], [0.2, 0.46, 30.6], [6.9, 2.66, 29.56], [1.98, 6.72, 32.21], [5.31, 0.37, 32.28], [1.35, 7.88, 7.75], [3.61, 13.44, 9.51], [0.1, 10.2, 9.51], [3.24, 7.88, 9.19], [3.73, 10.35, 9.3], [0.23, 13.29, 9.29], [5.43, 7.88, 10.82], [1.93, 7.87, 11.19], [0.07, 13.54, 12.81], [3.57, 10.1, 12.8], [6.96, 7.88, 12.73], [0.03, 10.47, 12.78], [3.52, 13.17, 12.79], [1.75, 7.88, 14.51], [5.26, 7.88, 14.51], [3.51, 13.53, 16.26], [7.01, 10.12, 16.26], [3.51, 7.88, 16.26], [3.51, 10.46, 16.26], [7.01, 13.18, 16.26], [5.26, 7.88, 18.02], [1.75, 7.88, 18.02], [0.0, 13.53, 19.77], [3.51, 10.12, 19.77], [7.01, 7.88, 19.77], [0.0, 10.46, 19.77], [3.51, 13.18, 19.77], [1.75, 7.88, 21.52], [5.26, 7.88, 21.52], [3.51, 13.53, 23.28], [7.01, 10.12, 23.28], [3.51, 7.88, 23.28], [3.51, 10.46, 23.28], [7.01, 13.18, 23.28], [5.26, 7.88, 25.03], [1.75, 7.88, 25.03], [0.01, 13.54, 26.49], [3.46, 10.05, 26.58], [6.92, 7.83, 26.87], [6.97, 10.44, 26.77], [3.48, 13.18, 26.68], [1.72, 7.82, 28.7], [5.08, 7.7, 28.61], [3.5, 13.59, 30.03], [6.77, 10.27, 29.88], [3.15, 8.53, 30.66], [3.47, 10.66, 29.53], [1.57, 14.47, 32.22], [1.92, 10.15, 32.36], [6.09, 14.22, 56.25], [4.33, 14.21, 54.23], [0.17, 0.43, 54.64], [1.79, 2.39, 53.0], [5.29, 0.42, 52.47], [4.01, 14.21, 50.89], [0.71, 0.43, 50.99], [2.93, 0.42, 49.19], [6.44, 14.22, 49.19], [4.11, 14.22, 47.51], [0.61, 0.42, 47.51], [1.79, 2.39, 45.83], [5.29, 0.42, 45.83], [4.11, 14.21, 44.15], [0.61, 0.42, 44.15], [2.93, 0.42, 42.47], [6.44, 14.22, 42.47], [4.11, 14.22, 40.8], [0.61, 0.42, 40.8], [1.79, 2.39, 39.12], [5.29, 0.42, 39.12], [4.13, 14.23, 37.35], [0.59, 0.4, 37.36], [2.94, 0.36, 35.63], [6.45, 14.19, 35.66], [4.19, 14.32, 33.79], [0.5, 0.3, 33.9], [1.7, 2.35, 32.37], [6.09, 2.4, 56.25], [4.33, 2.39, 54.23], [0.17, 4.37, 54.64], [1.79, 6.33, 53.0], [5.29, 4.36, 52.47], [4.01, 2.39, 50.89], [0.71, 4.37, 50.99], [2.93, 4.36, 49.19], [6.44, 2.39, 49.19], [4.11, 2.39, 47.51], [0.61, 4.36, 47.51], [1.79, 6.33, 45.83], [5.29, 4.36, 45.83], [4.11, 2.39, 44.15], [0.61, 4.36, 44.15], [2.93, 4.36, 42.47], [6.44, 2.39, 42.47], [4.11, 2.39, 40.8], [0.61, 4.36, 40.8], [1.79, 6.33, 39.12], [5.29, 4.36, 39.12], [4.09, 2.39, 37.34], [0.6, 4.41, 37.33], [2.87, 4.34, 35.61], [6.42, 2.35, 35.69], [4.2, 2.2, 33.84], [0.46, 4.37, 33.91], [5.1, 4.34, 32.33], [6.09, 6.34, 56.25], [4.33, 6.33, 54.23], [0.17, 8.31, 54.64], [1.79, 10.27, 53.0], [5.29, 8.3, 52.47], [4.01, 6.33, 50.89], [0.71, 8.31, 50.99], [2.93, 8.3, 49.19], [6.44, 6.33, 49.19], [4.11, 6.34, 47.51], [0.61, 8.31, 47.51], [1.79, 10.27, 45.83], [5.29, 8.3, 45.83], [4.11, 6.33, 44.15], [0.61, 8.3, 44.15], [2.93, 8.3, 42.47], [6.44, 6.33, 42.47], [4.11, 6.34, 40.8], [0.61, 8.31, 40.8], [1.79, 10.27, 39.12], [5.29, 8.3, 39.12], [4.12, 6.29, 37.32], [0.6, 8.32, 37.32], [3.0, 8.32, 35.68], [6.45, 6.38, 35.57], [3.91, 6.33, 33.81], [0.88, 8.37, 33.79], [5.45, 8.22, 32.22], [6.09, 10.28, 56.25], [4.33, 10.27, 54.23], [0.17, 12.25, 54.64], [1.79, 14.21, 53.0], [5.29, 12.24, 52.47], [4.01, 10.27, 50.89], [0.71, 12.25, 50.99], [2.93, 12.25, 49.19], [6.44, 10.28, 49.19], [4.11, 10.28, 47.51], [0.61, 12.25, 47.51], [1.79, 14.22, 45.83], [5.29, 12.24, 45.83], [4.11, 10.27, 44.15], [0.61, 12.24, 44.15], [2.93, 12.25, 42.47], [6.44, 10.28, 42.47], [4.11, 10.28, 40.8], [0.61, 12.25, 40.8], [1.79, 14.22, 39.12], [5.29, 12.24, 39.12], [4.2, 10.29, 37.32], [0.64, 12.21, 37.31], [2.94, 12.28, 35.54], [6.51, 10.28, 35.58], [4.1, 10.29, 33.79], [0.87, 12.35, 33.59], [5.46, 12.28, 32.31]], "relaxed_positions_A": [[4.85, 0.0, 7.75], [0.1, 5.55, 9.51], [3.61, 2.32, 9.51], [6.75, 15.76, 9.19], [0.23, 2.47, 9.3], [3.74, 5.41, 9.29], [1.92, 15.76, 10.82], [5.44, 15.75, 11.19], [3.58, 5.66, 12.81], [0.07, 2.21, 12.8], [3.46, 15.76, 12.73], [3.53, 2.59, 12.78], [0.02, 5.28, 12.79], [5.26, 0.0, 14.51], [1.75, 0.0, 14.51], [0.0, 5.65, 16.26], [3.51, 2.24, 16.26], [0.0, 0.0, 16.26], [0.0, 2.58, 16.26], [3.51, 5.3, 16.26], [1.75, 0.0, 18.02], [5.26, 0.0, 18.02], [3.51, 5.65, 19.77], [7.01, 2.24, 19.77], [3.51, 0.0, 19.77], [3.51, 2.58, 19.77], [7.01, 5.3, 19.77], [5.26, 0.0, 21.52], [1.75, 0.0, 21.52], [0.0, 5.65, 23.28], [3.51, 2.24, 23.28], [0.0, 0.0, 23.28], [0.0, 2.58, 23.28], [3.51, 5.3, 23.28], [1.75, 0.0, 25.03], [5.26, 0.0, 25.03], [3.48, 5.67, 26.53], [0.05, 2.19, 26.61], [3.55, 15.69, 26.85], [3.57, 2.54, 26.77], [0.06, 5.3, 26.68], [5.45, 15.48, 28.65], [1.79, 15.7, 28.69], [0.05, 5.65, 30.09], [3.86, 2.24, 29.9], [0.19, 0.48, 30.65], [6.9, 2.69, 29.58], [2.0, 6.73, 32.22], [5.26, 0.38, 32.29], [1.35, 7.88, 7.75], [3.61, 13.44, 9.51], [0.1, 10.2, 9.51], [3.24, 7.88, 9.19], [3.73, 10.35, 9.3], [0.23, 13.29, 9.29], [5.43, 7.88, 10.82], [1.93, 7.87, 11.19], [0.07, 13.54, 12.81], [3.57, 10.1, 12.8], [6.96, 7.88, 12.73], [0.03, 10.47, 12.78], [3.52, 13.17, 12.79], [1.75, 7.88, 14.51], [5.26, 7.88, 14.51], [3.51, 13.53, 16.26], [7.01, 10.12, 16.26], [3.51, 7.88, 16.26], [3.51, 10.46, 16.26], [7.01, 13.18, 16.26], [5.26, 7.88, 18.02], [1.75, 7.88, 18.02], [0.0, 13.53, 19.77], [3.51, 10.12, 19.77], [7.01, 7.88, 19.77], [0.0, 10.46, 19.77], [3.51, 13.18, 19.77], [1.75, 7.88, 21.52], [5.26, 7.88, 21.52], [3.51, 13.53, 23.28], [7.01, 10.12, 23.28], [3.51, 7.88, 23.28], [3.51, 10.46, 23.28], [7.01, 13.18, 23.28], [5.26, 7.88, 25.03], [1.75, 7.88, 25.03], [0.03, 13.55, 26.51], [3.46, 10.06, 26.61], [6.93, 7.82, 26.9], [6.97, 10.44, 26.76], [3.46, 13.18, 26.65], [1.73, 7.83, 28.7], [5.09, 7.69, 28.62], [3.48, 13.59, 30.08], [6.76, 10.29, 29.9], [3.14, 8.54, 30.71], [3.5, 10.68, 29.56], [1.52, 14.48, 32.23], [1.92, 10.14, 32.4], [6.1, 14.21, 56.09], [4.34, 14.2, 54.07], [0.18, 0.42, 54.48], [1.8, 2.38, 52.83], [5.3, 0.41, 52.3], [4.02, 14.21, 50.73], [0.72, 0.42, 50.83], [2.94, 0.42, 49.03], [6.45, 14.21, 49.03], [4.12, 14.21, 47.35], [0.62, 0.42, 47.35], [1.8, 2.39, 45.67], [5.3, 0.42, 45.67], [4.12, 14.21, 43.99], [0.62, 0.41, 43.99], [2.94, 0.42, 42.31], [6.45, 14.21, 42.31], [4.12, 14.21, 40.63], [0.62, 0.42, 40.63], [1.8, 2.39, 38.95], [5.3, 0.42, 38.95], [4.12, 14.21, 37.28], [0.6, 0.4, 37.29], [2.94, 0.36, 35.6], [6.46, 14.19, 35.64], [4.22, 14.34, 33.82], [0.52, 0.28, 33.92], [1.68, 2.35, 32.43], [6.1, 2.39, 56.09], [4.34, 2.38, 54.07], [0.18, 4.36, 54.48], [1.8, 6.33, 52.83], [5.3, 4.35, 52.3], [4.02, 2.38, 50.73], [0.72, 4.36, 50.83], [2.94, 4.36, 49.03], [6.45, 2.39, 49.03], [4.12, 2.39, 47.35], [0.62, 4.36, 47.35], [1.8, 6.33, 45.67], [5.3, 4.36, 45.67], [4.12, 2.38, 43.99], [0.62, 4.35, 43.99], [2.94, 4.36, 42.31], [6.45, 2.39, 42.31], [4.12, 2.39, 40.63], [0.62, 4.36, 40.63], [1.8, 6.33, 38.95], [5.3, 4.36, 38.95], [4.09, 2.39, 37.26], [0.6, 4.4, 37.26], [2.87, 4.34, 35.58], [6.41, 2.34, 35.65], [4.17, 2.2, 33.85], [0.43, 4.33, 33.97], [5.09, 4.35, 32.39], [6.1, 6.33, 56.09], [4.34, 6.32, 54.07], [0.18, 8.3, 54.48], [1.8, 10.27, 52.83], [5.3, 8.3, 52.3], [4.02, 6.33, 50.73], [0.72, 8.3, 50.83], [2.94, 8.3, 49.03], [6.45, 6.33, 49.03], [4.12, 6.33, 47.35], [0.62, 8.3, 47.35], [1.8, 10.27, 45.67], [5.3, 8.3, 45.67], [4.12, 6.33, 43.99], [0.62, 8.3, 43.99], [2.94, 8.3, 42.31], [6.45, 6.33, 42.31], [4.12, 6.33, 40.63], [0.62, 8.3, 40.63], [1.8, 10.27, 38.95], [5.3, 8.3, 38.95], [4.13, 6.28, 37.24], [0.6, 8.32, 37.24], [3.0, 8.32, 35.65], [6.46, 6.37, 35.55], [3.89, 6.34, 33.82], [0.88, 8.36, 33.8], [5.46, 8.22, 32.27], [6.1, 10.27, 56.09], [4.34, 10.26, 54.07], [0.18, 12.24, 54.48], [1.8, 14.21, 52.83], [5.3, 12.24, 52.3], [4.02, 10.27, 50.73], [0.72, 12.24, 50.83], [2.94, 12.24, 49.03], [6.45, 10.27, 49.03], [4.12, 10.27, 47.35], [0.62, 12.24, 47.35], [1.8, 14.21, 45.67], [5.3, 12.24, 45.67], [4.12, 10.27, 43.99], [0.62, 12.24, 43.99], [2.94, 12.24, 42.31], [6.45, 10.27, 42.31], [4.12, 10.27, 40.63], [0.62, 12.24, 40.63], [1.8, 14.21, 38.95], [5.3, 12.24, 38.95], [4.2, 10.3, 37.24], [0.66, 12.2, 37.23], [2.95, 12.28, 35.5], [6.51, 10.28, 35.54], [4.1, 10.29, 33.8], [0.85, 12.37, 33.63], [5.45, 12.28, 32.37]], "largest_force_eV_per_A": 0.05}, "notes_on_the_results": {"warnings": ["Ba₂ZrS₄'s bare levels, and so the dipole, are those of its partly filled plane, and may be far from a real surface's. So may the line-up, where the crystals hardly bond.", "The slab of MnTe carries a field, by which its levels are put 0.46 eV higher at the interface than in its middle. The values are less sure for that.", "Alone, the slab of MnTe has states deep in its gap, as a face that isn't fully reconstructed does. Its bare levels, the dipole and the work may therefore be far from a real surface's, and so may the line-up where the crystals hardly bond.", "In r²SCAN's narrower gaps the two crystals' bands overlap, so charge that passes between them may make the offsets too small.", "The joined cell has rearranged, moving an atom of S in Ba₂ZrS₄ by 2.8 Å and an atom of Te in MnTe by 3.9 Å, and another search could end elsewhere.", "Alone, the slab of MnTe has rearranged, moving an atom of Te by 3.7 Å. Its bare levels are that slab's, and the work is measured against it."]}, "run_times": ["structure search with the learned potential PET-MAD and D3 (210 atoms): 481 s on 16 vCPUs (AMD EPYC).", "r²SCAN+rVV10 potentials and edges of a bulk crystal in our DFT code, 2 runs (4 to 7 atoms): 6 to 7 s each on 16 vCPUs (AMD EPYC).", "HSE06 band edges of a bulk crystal in our DFT code, 2 runs (4 to 7 atoms): 10 to 14 s each on 16 vCPUs (AMD EPYC).", "r²SCAN+rVV10 relaxation of a slab in our DFT code (210 atoms): 1,270 s on 60 vCPUs (Intel Xeon).", "r²SCAN+rVV10 single point of a slab in our DFT code (210 atoms): 1,079 s on 60 vCPUs (Intel Xeon).", "r²SCAN+rVV10 relaxation of a slab in our DFT code, 2 runs (98 to 112 atoms): 177 to 1,081 s each on 16 vCPUs (Intel Xeon).", "r²SCAN+rVV10 single point of a slab in our DFT code, 2 runs (98 to 112 atoms): 64 to 589 s each on 16 vCPUs (AMD EPYC, Intel Xeon)."]}